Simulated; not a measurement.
{"formula": "CsAsIF3", "space_group": "C2/m", "property": "effective masses", "method": {"name": "r²SCAN without spin–orbit coupling or phonons, as the bare bands' conductivity masses, averaged over each edge's carriers at 300 K", "program": "The DFT code and BoltzTraP2 26.3.1", "known_error": "In our tests against HSE06 with spin–orbit coupling, r²SCAN's mean masses were 8% off for the electrons of 12 semiconductors and 13% off for the holes of nine, which were mostly too light."}, "notes": ["A carrier's mass is the harmonic mean over directions.", "The distance to the next band is the least at one k-point, among the states within 0.1 eV of the edge.", "Spin–orbit coupling on its heavy atoms can change the masses markedly.", "Coordinates of k are in the reciprocal axes of the conventional cell.", "The remaining notes are on the crystal's structure and ground state.", "The gap of a halide in r²SCAN is typically 25 to 35% too narrow, by our tests.", "With spin–orbit coupling a gap in r²SCAN is usually too narrow, so it needn't be nearer the real one than the gap without."], "caution": "The crystal's structure or ground state is in some doubt; see the notes after the results.", "structure": {"cell": {"a": 15.815, "b": 5.339, "c": 9.008, "beta": 122.59}, "sites": [["Cs", "4i", 0.0776, 0, 0.3145], ["As", "4i", 0.3092, 0, 0.894], ["I", "4i", 0.3472, 0, 0.293], ["F", "4i", 0.3076, 0, 0.6932], ["F", "8j", 0.0974, 0.2654, 0.0198]], "relaxed_in": "r²SCAN", "starting_structure": "a guess, made by putting other elements into another crystal's structure, and relaxing or resizing it with learned potentials"}, "values": {"electron_mass_mₑ": 1.1, "electron_masses_by_direction_mₑ": {"at 10° from c": 0.72, "along b": 0.92, "at 10° from the normal to the bc plane": 4.2}, "electron_density_of_states_mass_mₑ": 1.3, "effective_density_of_conduction_states_at_300_K_per_cm3": 3.8e+19, "conduction_bottom_at": "zone-boundary point k = (0, 0, 0.5)", "distance_to_the_next_conduction_band_eV": 0.21, "hole_mass_mₑ": 2.2, "hole_masses_by_direction_mₑ": {"at 20° from the normal to the ab plane": 0.91, "along b": 4.6, "at 20° from a": 24}, "hole_density_of_states_mass_mₑ": 4.3, "effective_density_of_valence_states_at_300_K_per_cm3": 2.2e+20, "valence_top_at": "zone-boundary point k = (0, 0, 0.5)", "distance_to_the_next_valence_band_eV": 0.47}, "ground_state": {"method": "r²SCAN", "program": "dft", "energy_above_hull_meV_per_atom": 0, "magnetic_order": "none"}, "notes_on_the_results": {"notes": ["The remaining notes are on the crystal's structure and ground state.", "The crystal's relaxation moved far from the starting structure.", "The crystal's relaxation began in space group P-1 with 12 atoms in the primitive cell, and ended within 0.03 Å of the higher symmetry of space group C2/m."]}, "run_times": {"this_property": ["r²SCAN single point with band energies, 5 runs (12 atoms, 36 k-points): from 6 s (bands at 101 k-points) to 29 s (bands at 320 k-points) on 16 vCPUs, summing to 60 s.", "BoltzTraP2, band interpolation and Boltzmann transport (12 atoms, 5 bands, 617 irreducible k-points): 8 s on 4 vCPUs (Intel Xeon).", "Together these used 17 vCPU-minutes."]}}